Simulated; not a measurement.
{"material": "Im-3m Nb(111) on P6₃/mmc MnTe(0001)", "family": "metals on semiconductors and insulators", "design": {"substrate": "MnTe", "film": "Nb", "fit": 1}, "method": "One abrupt interface between two stoichiometric slabs in vacuum, at 0 K, with the film strained to the substrate. Indices are on the axes of each space group's standard setting. Each crystal was relaxed beforehand in r²SCAN+rVV10 in VASP. The learned potential PET-MAD ranked its faces and endings, and with D3 chose the arrangement, and but for magnetic metals and some other magnets set the film's thinning and inner displacements and each slab's far face, which DFT holds as they are. r²SCAN+rVV10 in our DFT code (PAW, 480 eV, dipole correction) relaxed up to 6 Å on each side of the interface, and the same atoms of each slab alone, for up to three pairs of endings. The values are those of the pair with the highest work of separation less the cost of its two cuts, which is the potential's less what the bare slabs gain in DFT. Band edges are those of the unstrained bulk crystals in HSE06, plus any spin–orbit shift from r²SCAN in VASP, lined up by the atoms' potentials in each slab's middle, and followed to the interface along any field there.", "check_against_measurements": {"summary": "The barriers were compared with published measurements on 249 pairs, whatever face was measured and with a pair's two barriers related by its measured gap, and were 0.45 eV off for electrons and 0.53 for holes (root mean square), with the largest misses on wide gaps. Their differences between two substrates under one metal beat predicting none, though for electrons only narrowly without the gaps of over 5 eV, but those between two metals on one substrate didn't: they were 0.44 eV off against 0.38, though 70% of those measured at 0.2 eV or more had the right sign. The works were compared with those of 62 pairs, mostly from liquid drops on ceramics or glass and then raised by 28% (the median by which the solid metals' calculated surface energies exceed their liquids' measured surface tensions), and were 0.76 J/m² too high on average, most of all on nitrides, SiC and diamond, and their differences were worse than predicting none (1.04 against 0.54 J/m²). The dipole is unchecked. Where two metals' barriers were calculated to differ by 0.65 eV or more, the measured difference was typically a third of that, so a ranking of metals is the calculation's, and may not hold in real contacts. The 25 electron barriers that were calculated at 0.6 eV or less, with 1.5 eV or more for holes, were 0.5 eV too low on average. About a fifth of the library was added after this comparison: most of its magnets, ordered alloys and semimetals, every crystal of over 24 atoms, and those with Pr, Nd or a noble gas. Eleven electron barriers with those metals, seven of them Cr's, were then 0.77 eV off, or 0.43 without Cr on BN, which was 2.2 eV too low. Three more were stopped unfinished.", "properties": {"electron barrier": {"bar": "missed, with an error in a change of substrate of 0.63 eV, against a bar of 0.40 and 1.31 for predicting no change", "least_change_taken_as_resolved": "0.65 eV"}, "hole barrier": {"bar": "missed, with an error in a change of substrate of 0.80 eV, against a bar of 0.40 and 1.71 for predicting no change", "least_change_taken_as_resolved": "0.8 eV"}}, "failed": {"a barrier's change between two metals on one substrate": "an error of 0.44 eV, against a bar of 0.40 and 0.38 for predicting no change", "work of separation": "an error in a change of 1.04 J/m², against a bar of 0.45 and 0.54 for predicting no change"}}, "known_limit": "Against measurements of liquid metals on crystals with a gap, this method's works of separation did worse than predicting no change. They are those of ideal, clean faces, and can be many times the measured ones, above all on diamond, SiC and nitrides.", "warnings": ["HSE06 can miss a magnet's gap by over 1 eV. It makes those of iron(III)'s and chromium(III)'s oxides too wide, and those of manganese(II)'s compounds too narrow.", "Nothing tests how far the two crystals would react in time, or whether this interface could be grown. Other faces, endings or oxygen contents can give very different values."], "caution": "Some of these results are doubtful; see the notes after them.", "substrate": {"formula": "MnTe", "space_group": "P6_3/mmc", "lattice_lengths_A": [4.113, 4.113, 6.571], "face": "(0001)", "cells_in_the_ending": 2, "outer_planes_before_relaxing": "Te, Mn₂ at 1.6 Å", "on_the_relaxed_bare_face": "each element's outermost atom lies at a depth of 0.0 Å for Te and 1.5 Å for Mn", "space_group_note": "The group is that without the spins. The cell was relaxed in a magnetic order of lower symmetry.", "hse06_gap_eV": 1.07, "r2scan_rvv10_gap_without_spin_orbit_coupling_eV": 0.75, "spin_orbit_coupling_included": true, "bare_ionisation_energy_eV": 5.45, "bare_electron_affinity_eV": 4.39}, "film": {"formula": "Nb", "space_group": "Im-3m", "lattice_lengths_A": [3.294, 3.294, 3.294], "face": "(111)", "cells_in_the_ending": 1, "outer_planes_before_relaxing": "Nb, Nb at 1.0 Å, Nb at 1.9 Å, Nb at 2.9 Å", "note": "The lattice lengths are the unstrained crystal's, and the bare levels the strained film's.", "bare_work_function_eV": 3.88}, "fit": "3 cells of Nb(111) on 4 of MnTe(0001), with [11-2] along [11-20], in 58.6 Å² and 95 atoms; the film is strained by +1.9% and +1.9% in the plane and −2.8% along its normal", "values": {"electron_barrier_eV": 0.98, "hole_barrier_eV": 0.08, "work_of_separation_J_per_m2": 2.44, "shortest_distance_across_A": 2.75, "interface_dipole_eV": -1.49}, "standard_errors": {}, "definitions": {"electron_barrier_eV": "The substrate's conduction edge less the Fermi level.", "hole_barrier_eV": "The Fermi level less the substrate's valence edge.", "work_of_separation_J_per_m2": "The energy to part the interface into two relaxed slabs, with the film still strained.", "shortest_distance_across_A": "The shortest distance between an atom of the substrate and one of the film.", "interface_dipole_eV": "How far joining raises the film's levels against the substrate's, from where a common vacuum level puts them."}, "search": ["the learned potential PET-MAD, with D3's dispersion, relaxed 32 placings, and has a work of separation of 2.03 J/m² for this one", "MnTe(0001) is made neutral by a partly filled outer plane, and ends, before relaxing and in 2 cells of its face, in Te, Mn₂ at 1.6 Å", "the potential has no spin, and was given Mg in place of Mn"], "other_endings": [], "bonding": "shortest distance across 2.75 Å (Nb–Mn, the film's atom first); contacts within 1.17 times their covalent radii and 0.7 Å of both atoms' shortest: Nb–Mn 20.5 per nm² at 2.75–3.50 Å, Nb–Te 23.9 per nm² at 2.80–3.29 Å", "magnetism": ["bulk MnTe is antiferromagnetic, with 4.3 µB on Mn, which came lowest from 6 collinear starts in VASP's r²SCAN before it was relaxed, by 33 meV for each magnetic atom; longer and non-collinear orders weren't tried, and the real crystal's may differ", "in our DFT code's spheres, which differ from VASP's, its magnetic atoms nearest the interface have 3.8 µB on Mn, against 4.3 µB on Mn at the bare face; inside the slab they have 4.3 to 4.4 µB on Mn", "MnTe's cells are counted as magnetic ones, and its slab's moments needn't cancel", "MnTe's spin–orbit shifts are for one arbitrary direction of its spins", "with spins started as in the bulk, the joined cell has 17.4 µB, and its parts 20.0"], "moments_of_the_structures_atoms_bohr_magnetons": [-0.0, 4.36, 4.45, -0.02, 0.03, -4.35, -4.42, 0.0, -0.0, 4.36, 4.36, 0.0, 0.0, -4.35, -4.35, -0.0, -0.0, 4.34, 4.36, 0.01, -0.0, -4.37, -4.35, 0.01, -0.01, 4.26, 3.85, -0.0, -0.0, 4.36, 4.45, -0.02, 0.03, -4.35, -4.42, 0.0, -0.0, 4.36, 4.36, 0.0, 0.0, -4.35, -4.35, -0.0, -0.0, 4.35, 4.36, 0.01, -0.0, -4.36, -4.34, 0.01, -0.02, 4.09, 4.19, 0.0, 0.22, 0.04, -0.08, 0.0, -0.02, 0.0, -0.01, 0.01, 0.02, 0.06, 0.07, 0.01, -0.39, 0.22, 0.04, -0.09, 0.01, -0.02, -0.0, -0.02, 0.01, 0.02, 0.02, 0.05, 0.02, -0.32, 0.23, 0.04, -0.08, 0.0, -0.01, 0.01, -0.02, -0.01, 0.02, 0.06, -0.03, -0.01, -0.35], "structure": {"cell_A": [[-8.225, 0.0, 0.0], [4.113, -7.123, 0.0], [0.0, 0.0, 50.4]], "symbols": "Te Mn Mn Te Te Mn Mn Te Te Mn Mn Te Te Mn Mn Te Te Mn Mn Te Te Mn Mn Te Te Mn Mn Te Te Mn Mn Te Te Mn Mn Te Te Mn Mn Te Te Mn Mn Te Te Mn Mn Te Te Mn Mn Te Te Mn Mn Te Nb Nb Nb Nb Nb Nb Nb Nb Nb Nb Nb Nb Nb Nb Nb Nb Nb Nb Nb Nb Nb Nb Nb Nb Nb Nb Nb Nb Nb Nb Nb Nb Nb Nb Nb Nb Nb Nb Nb", "substrate_atoms": 56, "positions_from_the_learned_potential_A": [[-2.34, -6.1, 7.54], [-5.95, -3.43, 9.54], [-2.47, -3.79, 9.09], [-2.03, -1.17, 10.74], [-4.12, -4.75, 11.26], [1.96, -3.61, 12.81], [-1.96, -3.5, 12.68], [0.0, -2.37, 14.49], [-2.06, -5.94, 14.49], [2.06, -3.56, 16.13], [-2.06, -3.56, 16.13], [-2.06, -1.19, 17.77], [-4.11, -4.75, 17.77], [2.06, -3.56, 19.41], [-2.06, -3.56, 19.41], [0.0, -2.37, 21.06], [-2.06, -5.94, 21.06], [2.06, -3.56, 22.7], [-2.06, -3.56, 22.7], [-2.06, -1.19, 24.34], [-4.11, -4.75, 24.34], [2.03, -3.56, 25.99], [-2.11, -3.58, 26.11], [-0.03, -2.38, 27.92], [-1.84, -5.84, 27.69], [-6.04, -3.5, 29.44], [-0.26, -2.59, 30.92], [-4.13, -4.87, 31.21], [-4.4, -2.54, 7.54], [-3.9, -7.0, 9.54], [-4.53, -0.23, 9.09], [0.02, -4.73, 10.74], [-6.17, -1.19, 11.26], [-0.09, -0.05, 12.81], [0.09, -7.06, 12.68], [2.06, -5.94, 14.49], [-4.11, -2.37, 14.49], [0.0, 0.0, 16.13], [-4.11, -0.0, 16.13], [0.0, -4.75, 17.77], [-6.17, -1.19, 17.77], [0.0, 0.0, 19.41], [-4.11, -0.0, 19.41], [2.06, -5.94, 21.06], [-4.11, -2.37, 21.06], [0.0, 0.0, 22.7], [-4.11, -0.0, 22.7], [0.0, -4.75, 24.34], [-6.17, -1.19, 24.34], [-3.96, -7.02, 26.1], [-4.1, -0.03, 26.12], [2.16, -5.97, 27.91], [-4.17, -2.43, 27.71], [-3.66, -7.01, 29.26], [-2.46, -1.16, 29.42], [-4.49, -0.07, 31.16], [1.17, -4.94, 42.86], [-4.31, -4.94, 42.19], [-5.68, -2.56, 41.41], [1.17, -4.94, 40.37], [-4.32, -4.94, 39.47], [-5.69, -2.57, 38.55], [1.17, -4.94, 37.62], [-4.32, -4.94, 36.75], [-5.7, -2.57, 35.74], [1.16, -4.93, 34.79], [-4.34, -4.93, 33.99], [-5.67, -2.56, 32.83], [1.17, -4.88, 32.17], [-7.05, -0.19, 42.86], [-4.31, -0.19, 42.19], [-1.57, -4.94, 41.41], [-7.06, -0.19, 40.37], [-4.32, -0.19, 39.47], [-1.57, -4.94, 38.55], [-7.06, -0.19, 37.62], [-4.31, -0.19, 36.74], [-1.57, -4.94, 35.74], [-7.07, -0.2, 34.83], [-4.3, -0.19, 33.97], [-1.58, -4.94, 32.91], [-7.12, -0.23, 32.25], [-2.94, -2.56, 42.86], [-0.2, -2.57, 42.19], [-1.57, -0.19, 41.41], [-2.94, -2.56, 40.37], [-0.2, -2.57, 39.47], [-1.57, -0.19, 38.55], [-2.94, -2.57, 37.62], [-0.2, -2.57, 36.68], [-1.58, -0.19, 35.74], [-2.94, -2.55, 34.82], [-0.21, -2.56, 33.8], [-1.59, -0.14, 32.84], [-2.9, -2.48, 32.23]], "relaxed_positions_A": [[-2.34, -6.1, 7.54], [-5.95, -3.43, 9.54], [-2.47, -3.79, 9.09], [-2.03, -1.17, 10.74], [-4.12, -4.75, 11.26], [1.96, -3.61, 12.81], [-1.96, -3.5, 12.68], [0.0, -2.37, 14.49], [-2.06, -5.94, 14.49], [2.06, -3.56, 16.13], [-2.06, -3.56, 16.13], [-2.06, -1.19, 17.77], [-4.11, -4.75, 17.77], [2.06, -3.56, 19.41], [-2.06, -3.56, 19.41], [0.0, -2.37, 21.06], [-2.06, -5.94, 21.06], [2.06, -3.56, 22.7], [-2.06, -3.56, 22.7], [-2.06, -1.19, 24.34], [-4.11, -4.75, 24.34], [2.05, -3.57, 25.96], [-2.12, -3.59, 26.08], [-0.05, -2.45, 27.89], [-1.97, -5.93, 27.61], [-6.1, -3.51, 29.34], [-0.17, -2.46, 30.84], [-4.13, -4.87, 30.95], [-4.4, -2.54, 7.54], [-3.9, -7.0, 9.54], [-4.53, -0.23, 9.09], [0.02, -4.73, 10.74], [-6.17, -1.19, 11.26], [-0.09, -0.05, 12.81], [0.09, -7.06, 12.68], [2.06, -5.94, 14.49], [-4.11, -2.37, 14.49], [0.0, 0.0, 16.13], [-4.11, 0.0, 16.13], [0.0, -4.75, 17.77], [-6.17, -1.19, 17.77], [0.0, 0.0, 19.41], [-4.11, 0.0, 19.41], [2.06, -5.94, 21.06], [-4.11, -2.37, 21.06], [0.0, 0.0, 22.7], [-4.11, 0.0, 22.7], [0.0, -4.75, 24.34], [-6.17, -1.19, 24.34], [-4.03, -7.05, 26.05], [-4.1, -0.05, 26.1], [2.1, -5.98, 27.79], [-4.14, -2.41, 27.69], [-3.81, -7.09, 29.12], [-2.34, -1.21, 29.38], [-4.39, -0.05, 30.96], [1.18, -4.92, 42.62], [-4.3, -4.93, 41.94], [-5.67, -2.55, 41.17], [1.18, -4.93, 40.12], [-4.31, -4.93, 39.23], [-5.68, -2.56, 38.31], [1.18, -4.93, 37.38], [-4.3, -4.92, 36.51], [-5.69, -2.54, 35.52], [1.18, -4.89, 34.6], [-4.34, -4.9, 33.74], [-5.64, -2.53, 32.64], [1.16, -4.76, 31.93], [-7.04, -0.18, 42.62], [-4.3, -0.18, 41.94], [-1.56, -4.93, 41.17], [-7.05, -0.18, 40.12], [-4.31, -0.18, 39.23], [-1.56, -4.93, 38.31], [-7.05, -0.18, 37.38], [-4.3, -0.17, 36.51], [-1.56, -4.91, 35.53], [-7.06, -0.18, 34.62], [-4.28, -0.17, 33.75], [-1.57, -4.93, 32.71], [-7.12, -0.26, 31.97], [-2.93, -2.55, 42.62], [-0.19, -2.56, 41.94], [-1.56, -0.18, 41.17], [-2.93, -2.55, 40.12], [-0.19, -2.55, 39.23], [-1.56, -0.18, 38.31], [-2.93, -2.56, 37.38], [-0.19, -2.54, 36.48], [-1.56, -0.17, 35.52], [-2.91, -2.53, 34.62], [-0.19, -2.54, 33.59], [-1.59, -0.11, 32.62], [-2.81, -2.48, 31.98]], "largest_force_eV_per_A": 0.058}, "notes_on_the_results": {"warnings": ["The slab of MnTe carries a field, by which its levels are put 0.22 eV higher at the interface than in its middle. The values are less sure for that.", "MnTe's bare levels, and so the dipole, are those of its partly filled plane, and may be far from a real surface's. So may the line-up, where the crystals hardly bond.", "The joined cell has rearranged, moving an atom of Mn in MnTe by 2.7 Å, and another search could end elsewhere.", "The crystals have begun to react or mix, and the values include that. These atoms have lost at least half of their shortest bonds to their own crystal, and are bonded to the other: 1 Te of MnTe (from Mn to Nb)."]}, "run_times": ["structure search with the learned potential PET-MAD and D3 (95 atoms): 259 s on 16 vCPUs (AMD EPYC).", "r²SCAN+rVV10 potentials and edges of a bulk crystal in our DFT code (4 atoms): 6 s on 16 vCPUs (AMD EPYC).", "HSE06 band edges of a bulk crystal in our DFT code (4 atoms): 14 s on 16 vCPUs (AMD EPYC).", "r²SCAN+rVV10 relaxation of a slab in our DFT code (95 atoms): 3,752 s on 16 vCPUs (Intel Xeon).", "r²SCAN+rVV10 relaxation of a slab in our DFT code, 3 runs (39 to 95 atoms): 47 to 1,793 s each on 16 vCPUs (AMD EPYC, Intel Xeon).", "r²SCAN+rVV10 single point of a slab in our DFT code (95 atoms): 739 s on 60 vCPUs (Intel Xeon).", "r²SCAN+rVV10 single point of a slab in our DFT code, 2 runs (39 to 56 atoms): 29 to 156 s each on 16 vCPUs (Intel Xeon)."]}